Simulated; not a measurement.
{"formula": "CsTiSeS2", "space_group": "P-1", "property": "orbital make-up of the electronic states", "method": {"name": "r²SCAN+rVV10, with Löwdin's projections of the states", "program": "our DFT code", "known_error": "In our tests on 61 crystals, our DFT code and VASP agreed within 0.05 eV on a centre and 1 point on a share nine times in ten, but another choice of orbitals often changes a share by 10 to 60% of itself, and typically moves a centre by 0.1 eV, or by 0.3 for an early metal's d and 0.7 for a metal's p."}, "notes": ["Our DFT code projects the states on free atoms' orbitals, made orthogonal by Löwdin's method, and our own script averages over energy, so counts and shares are approximate.", "A shell's centre is the mean energy of the middle 80% of its filled states, over all its element's atoms, and its marks are the means around their 10% and 90% points. Its count includes its share of the bonds, so a formally empty shell has one too.", "Energies are from the valence-band top, and states are counted down to −17 eV. A shell may have gaps between its marks, so its centre is a mean and needn't be a level. Weight in a distant band can pull a mark far out, and the centre too.", "The shares of the highest filled and the lowest empty state are means over any states that are degenerate with them. Those within 0.3 eV can differ, since a flatter band nearby can outweigh that state.", "The rest of the states lies in shells that aren't named, such as most elements' outer s, or in no orbital, as between the atoms. Most metals' empty p shells aren't projected on, so their neighbours' counts and shares take in part of that weight.", "The empty d shell of Cs isn't projected on, so the other atoms' shares take in part of that weight.", "These states are calculated without spin–orbit coupling, which would split Cs 5p and Se 4p.", "The remaining notes are on the crystal's structure and ground state.", "The gap in r²SCAN+rVV10 is typically 20 to 30% too narrow, by our tests."], "caution": "The crystal's structure or ground state is in some doubt; see the notes after the results.", "structure": {"cell": {"a": 6.279, "b": 7.571, "c": 8.235, "alpha": 96.19, "beta": 119.45, "gamma": 111.29}, "sites": [["Cs", "2i", 0.1388, 0.1353, 0.3409], ["Ti", "2i", 0.21, 0.4961, 0.9382], ["Se", "2i", 0.1141, 0.5988, 0.4336], ["S", "2i", 0.242, 0.7473, 0.1444], ["S", "2i", 0.4146, 0.3046, 1.072]], "relaxed_in": "r²SCAN+rVV10", "starting_structure": "a guess, made by putting other elements into another crystal's structure, and relaxing or resizing it with learned potentials"}, "values": {"filled_shells": {"Cs 5p": {"electrons_per_atom": 6.0, "centre_eV": -7.84, "lower_mark_eV": -8.1, "upper_mark_eV": -7.7}, "Ti 3d": {"electrons_per_atom": 2.6, "centre_eV": null, "lower_mark_eV": null, "upper_mark_eV": -1.1}, "Se 4p": {"electrons_per_atom": 4.5, "centre_eV": -1.97, "lower_mark_eV": -4.8, "upper_mark_eV": -0.3}, "S 3p": {"electrons_per_atom": 4.7, "centre_eV": -2.22, "lower_mark_eV": -3.6, "upper_mark_eV": -0.7}}, "shares_within_0.3_eV_of_the_valence_band_top_percent": {"Se 4p": 71, "S 3p": 22, "Ti 3d": 3, "the rest": 3}, "shares_within_0.3_eV_of_the_conduction_band_bottom_percent": {"Ti 3d": 80, "S 3p": 9, "Se 4p": 5, "the rest": 6}, "shares_of_the_highest_filled_state_percent": {"Se 4p": 70, "S 3p": 25, "Ti 3d": 1, "the rest": 3}, "shares_of_the_lowest_empty_state_percent": {"Ti 3d": 82, "Se 4p": 6, "S 3p": 5, "the rest": 6}}, "ground_state": {"method": "r²SCAN+rVV10", "program": "our DFT code", "energy_above_hull_meV_per_atom": 4, "magnetic_order": "none"}, "notes_on_the_results": {"notes": ["Part of Ti 3d lies far down, among the s bands, which pull its lower mark down to −6.9 eV, and can pull its centre too, which comes out at −2.39 eV, so neither is given as a value.", "The highest energy at which Cs 5p holds most of the states is −7.61 eV, and the next band begins 3.25 eV above that.", "The remaining notes are on the crystal's structure and ground state.", "The crystal's relaxation moved far from the starting structure."]}, "run_times": {"this_property": ["Our DFT code, r²SCAN+rVV10 single point with density of states (10 atoms, 80 k-points, 810-point k-mesh for the density of states): 76 s on 16 vCPUs (Intel Xeon)."]}}